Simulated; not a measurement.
{"title": "Diffusion of Cl through ZrB₂, as an interstitial", "series": ["Cl in conducting borides, oxides and phosphides, between the sites", "Light impurities in ZrB₂, between the sites"], "method": "Plane-wave PAW DFT in VASP 6.6.1, in a neutral periodic cell of the ideal crystal, of fixed size, with no spin–orbit coupling. The supercells have no spin, though PBEsol tested the guest's main structures for a moment. The learned potentials PET-OMat-S 1.0 and PET-MAD-S 1.6 proposed structures and shaped the optimiser's steps, and give none of the values. r²SCAN relaxed them with quicker settings: a coarse 2×2×2 k-mesh, a smearing of 0.2 eV, a cutoff of 400 eV, and softer PAW datasets, some with fewer semicore shells. Those also gave the guest's force constants, by central differences with the host held still. Its final energies are single points at 500 eV, with the recommended or harder datasets, on a 5×5×4 mesh in the coarse mesh's density (Harris's energy), extrapolated from a smearing of 0.1 eV to none. For those each structure was given any symmetry that it had within 0.1 Å, and stretched to those datasets' lattice, which was relaxed at 800 eV. r²SCAN+rVV10, PBEsol and RPBE gave single points at those structures on the coarse mesh, stretched to each one's own lattice (for r²SCAN+rVV10 only to first order, by the pressure), and take r²SCAN's correction for the mesh and its force constants. Each relaxed its own gases and elements.", "search": "Between them the potentials found 16 forms and tried 95 paths. r²SCAN's runs on those that could matter numbered 10 for single points, 1 for relaxations and 2 for searches for saddles. Each new saddle that converged was followed down to its ends. Twenty random cases were searched again, harder and from another seed but with the same potentials. They gave no path that was over 0.02 eV (1%) lower. The guest may push out a host atom that stays near, but the crystal has no other defect. In a real film, grain boundaries are often much faster than the lattice.", "definitions": "A migration barrier is the highest saddle of the lowest path found on which the guest can travel without end in those directions, over its lowest form. Directions are on the conventional cell's three axes. The diffusivity is a lone interstitial's, from harmonic transition-state theory for each hop found, summed over the crystal's network of them. It counts only the guest's own vibrations, and leaves out the host's, tunnelling, recrossing, expansion, melting and changes of phase. The theory fails where a barrier is under a few kT, and an error of 0.1 eV is 0.75 decades at 400 °C. The activation energy and D₀ are those of the tangent to ln D against 1/kT. The permeability is the interstitials' steady flux times a film's thickness, with 1 bar of each named gas on one side and no guest on the other. It assumes a dilute solution, surfaces in equilibrium with the gases, and that no compound of the guest forms, so under a reactive gas it's only a coefficient, to be scaled down to the guest's real activity. A relaxation volume is the defect's swelling of the crystal at a fixed shape: the rise in the cell's pressure times its volume, over the bulk modulus for an even scaling of the perfect crystal. A free crystal's can differ much where the crystal is anisotropic or its atoms shift under pressure, and a small one even in sign. The strain energy is roughly what the even swelling would release, and hasn't been taken off.", "known_errors": "We found no sound measurement for this sort of guest and host, so these values are unchecked. In tests, a still finer mesh moved barriers by up to 0.04 eV (3%) in eight cases, harder datasets at 600 eV by up to 0.01 eV (1%) in six, and a self-consistent density by as much in five. The fine mesh's own correction can be 0.2 eV (about 10%), so the path that the coarse one chose may not be quite the lowest. The cell's size wasn't tested. Relaxation volumes come from the coarse mesh, and were up to 12% off for five interstitials, and probably about 20% for copper's vacancy, though one doubtful test gave 50%. A hop that seemed to lie well under the highest had only one single point, which can miss its top.", "host": {"name": "ZrB₂", "structure": "AlB₂ type", "space_group": "P6/mmm (191)", "r²SCAN lattice constants, Å": [3.168, 3.168, 3.551], "r²SCAN bulk modulus, under a uniform stretch with no relaxation, GPa": 243, "supercell": "192 sites, about 13 Å or more from their images", "formation energy, eV per atom": {"r²SCAN": -1.07, "r²SCAN+rVV10": -1.09, "PBEsol": -1.08, "RPBE": -0.99}, "r²SCAN mean Bader charges, e": {"Zr": 1.62, "B": -0.81}}, "traps": "In r²SCAN, the B vacancy binds this guest by 6.37 eV. In r²SCAN, the Zr vacancy binds this guest by 7.18 eV. With vacancies in equilibrium, r²SCAN has at most about 10^-24 of the guests as interstitials at 400 °C. So a measured diffusivity would be that much lower, unless the guest moves faster with vacancies, which wasn't calculated. Such traps lower the effective diffusivity, but not the steady permeation by interstitials.", "values": {"migration barrier in all three dimensions, eV": {"static": {"r²SCAN": 1.15, "r²SCAN+rVV10": 1.14, "PBEsol": 1.02, "RPBE": 1.06}, "with zero-point energies": {"r²SCAN": 1.12, "r²SCAN+rVV10": 1.11, "PBEsol": 0.99, "RPBE": 1.03}}, "agreement": "r²SCAN, r²SCAN+rVV10, PBEsol and RPBE put the lowest static barrier from 1.02 to 1.15 eV, a spread of 11% of r²SCAN's value.", "diffusivity in the fastest direction": {"direction, in r²SCAN at 400 °C": "along [0 0 1]", "log₁₀ D, with D in m²/s": {"100 °C": {"r²SCAN": -21.6, "r²SCAN+rVV10": -21.4, "PBEsol": -19.7, "RPBE": -20.3}, "400 °C": {"r²SCAN": -14.8, "r²SCAN+rVV10": -14.7, "PBEsol": -13.7, "RPBE": -14.0}, "800 °C": {"r²SCAN": -11.7, "r²SCAN+rVV10": -11.6, "PBEsol": -10.9, "RPBE": -11.2}}, "activation energy at 400 °C, eV": {"r²SCAN": 1.12, "r²SCAN+rVV10": 1.11, "PBEsol": 1.0, "RPBE": 1.03}, "log₁₀ D₀ at 400 °C, with D₀ in m²/s": {"r²SCAN": -6.4, "r²SCAN+rVV10": -6.4, "PBEsol": -6.2, "RPBE": -6.3}}, "diffusivity in the slowest direction": {"direction, in r²SCAN at 400 °C": "within the (0 0 1) plane", "log₁₀ D, with D in m²/s": {"100 °C": {"r²SCAN": -22.4, "r²SCAN+rVV10": -22.2, "PBEsol": -20.6, "RPBE": -21.2}, "400 °C": {"r²SCAN": -15.5, "r²SCAN+rVV10": -15.4, "PBEsol": -14.5, "RPBE": -14.9}, "800 °C": {"r²SCAN": -12.3, "r²SCAN+rVV10": -12.3, "PBEsol": -11.7, "RPBE": -11.9}}, "activation energy at 400 °C, eV": {"r²SCAN": 1.15, "r²SCAN+rVV10": 1.13, "PBEsol": 1.01, "RPBE": 1.05}, "log₁₀ D₀ at 400 °C, with D₀ in m²/s": {"r²SCAN": -7.0, "r²SCAN+rVV10": -7.0, "PBEsol": -7.0, "RPBE": -7.0}}, "log₁₀ of the permeability in the fastest direction, in atoms m⁻¹ s⁻¹": {"under Cl₂": {"100 °C": {"r²SCAN": -147.2, "r²SCAN+rVV10": -145.3, "PBEsol": -141.7, "RPBE": -146.8}, "400 °C": {"r²SCAN": -73.8, "r²SCAN+rVV10": -72.7, "PBEsol": -70.6, "RPBE": -73.5}, "800 °C": {"r²SCAN": -39.7, "r²SCAN+rVV10": -39.0, "PBEsol": -37.7, "RPBE": -39.5}}, "under HCl and H₂": {"100 °C": {"r²SCAN": -160.5, "r²SCAN+rVV10": -158.5, "PBEsol": -154.4, "RPBE": -159.3}, "400 °C": {"r²SCAN": -81.3, "r²SCAN+rVV10": -80.2, "PBEsol": -77.9, "RPBE": -80.6}, "800 °C": {"r²SCAN": -44.6, "r²SCAN+rVV10": -43.9, "PBEsol": -42.4, "RPBE": -44.1}}}}, "the lowest form, in r²SCAN": {"form": "The guest lies 1.07 Å from the nearest site, which is one of B.", "guest's nearest atoms' distances, Å": {"B": [1.67, 1.67]}, "guest's Bader charge, e": -1.46, "guest's Bader volume, Å³": 13.6, "quanta of the guest's vibrations, meV": [54, 64, 74], "relaxation volume, Å³": 24.0, "strain energy of the fixed cell, eV": 0.22, "atoms around the guest (x y z from it, Å)": "B 0.00 1.46 -0.80; B 0.00 -1.46 -0.80; Zr -1.76 0.00 1.45; Zr 1.76 0.00 1.45; B -1.62 -1.99 -0.60; B 1.62 1.99 -0.60; B 1.62 -1.99 -0.60; B -1.62 1.99 -0.60; Zr -1.59 0.00 -2.39; Zr 1.59 0.00 -2.39; Zr 0.00 -2.79 1.25; Zr 0.00 2.79 1.25; B 0.00 0.92 3.03; B 0.00 -0.92 3.03; B -3.13 0.92 -0.56; B -3.13 -0.92 -0.56; B 3.13 0.92 -0.56; B 3.13 -0.92 -0.56"}, "the highest saddle for travel in all three dimensions, in r²SCAN": {"on a hop in which": "the guest moves 1.13 Å", "form": "The guest lies 1.07 Å from the nearest site, which is one of B.", "guest's nearest atoms' distances, Å": {"B": [1.67, 2.02]}, "guest's Bader charge, e": -1.21, "guest's Bader volume, Å³": 13.1, "quanta of the guest's vibrations across the path, meV": [66, 70], "relaxation volume, Å³": 24.1, "strain energy of the fixed cell, eV": 0.22, "atoms around the guest (x y z from it, Å)": "B 0.72 -0.41 1.45; B -1.48 0.85 1.08; Zr -1.46 -1.32 -1.01; Zr 0.42 1.93 -1.01; Zr 2.00 -1.16 -0.78; B 2.12 0.68 1.15; B 0.47 -2.18 1.15; B 0.36 -0.21 -2.70; B -1.22 0.70 -2.60; B -2.83 -0.21 0.96; B -1.23 2.56 0.96; Zr -1.20 -1.14 2.80; Zr 0.39 1.61 2.80; B 1.95 0.70 -2.59; B 0.36 -2.04 -2.59; B -1.19 -2.96 0.99; B 1.97 2.51 0.99; Zr -2.83 1.63 -0.84"}, "path": {"about": "These hops can be repeated without end, with any steps between forms that differ by under 0.35 Å, which are taken to have no barrier and aren't listed. Energies here are r²SCAN's with the quicker settings, which can be 0.1 eV or more off, over form A, which is the lowest. A form with no energy wasn't fully relaxed in DFT, and its shape may be a learned potential's.", "forms": {"A": {"energy, eV": 0.0, "form": "The guest lies 1.07 Å from the nearest site, which is one of B.", "guest's nearest atoms' distances, Å": {"B": [1.67, 1.67]}}, "B": {"energy, eV": null, "form": "The guest lies 1.23 Å from the nearest site, which is one of B.", "guest's nearest atoms' distances, Å": {"B": [1.72], "Zr": [2.22, 2.22, 2.22]}}}, "hops": [{"from": "A", "to": "B", "in which": "the guest moves 1.13 Å", "top, eV": 1.13}, {"from": "B", "to": "A", "in which": "the guest moves 1.13 Å", "top, eV": 1.13}]}, "run_times": ["a perfect crystal, relaxed in r²SCAN in VASP, 4 runs (2 to 12 atoms): 45 to 417 s each on 32 vCPUs (AMD EPYC, Intel Xeon).", "a perfect crystal, relaxed in PBEsol in VASP, 3 runs (2 to 12 atoms): 96 to 209 s each on 32 vCPUs (AMD EPYC, Intel Xeon).", "a perfect crystal, relaxed in RPBE in VASP, 3 runs (2 to 12 atoms): 82 to 324 s each on 32 vCPUs (AMD EPYC).", "a perfect crystal, relaxed in r²SCAN+rVV10 in VASP, 3 runs (2 to 12 atoms): 112 to 400 s each on 32 vCPUs (AMD EPYC, Intel Xeon).", "a reference gas, relaxed in r²SCAN in VASP, with its vibrations, 3 runs (2 atoms): 197 to 272 s each on 16 vCPUs (AMD EPYC).", "a reference gas, relaxed in PBEsol in VASP, with its vibrations, 3 runs (2 atoms): 118 to 195 s each on 16 vCPUs (AMD EPYC).", "a reference gas, relaxed in RPBE in VASP, with its vibrations, 3 runs (2 atoms): 90 to 118 s each on 16 vCPUs (AMD EPYC).", "a reference gas, relaxed in r²SCAN+rVV10 in VASP, with its vibrations, 3 runs (2 atoms): 550 to 918 s each on 16 vCPUs (AMD EPYC).", "single points in r²SCAN and r²SCAN+rVV10 in VASP, with Bader charges by critic2, and r²SCAN's levels on the fine mesh, 4 runs (192 to 193 atoms): 3,066 to 8,764 s each on 32 vCPUs (AMD EPYC, Intel Xeon).", "a PBEsol single point in VASP, on the coarse mesh, 4 runs (192 to 193 atoms): 1,069 to 1,577 s each on 16 vCPUs (AMD EPYC, Intel Xeon).", "a RPBE single point in VASP, on the coarse mesh, 4 runs (192 to 193 atoms): 1,081 to 1,360 s each on 16 vCPUs (AMD EPYC, Intel Xeon).", "a search for forms and paths with the learned potential PET-OMat-S 1.0, which only proposes structures (193 atoms): 2,491 s on 8 vCPUs (AMD EPYC).", "a search for forms and paths with the learned potential PET-MAD-S 1.6, which only proposes structures (193 atoms): 2,322 s on 8 vCPUs (AMD EPYC).", "the choice of the next runs, with any further paths from the learned potential PET-OMat-S 1.0, 3 runs: 2 to 3 s each on 4 vCPUs (AMD EPYC).", "a r²SCAN single point in VASP, to screen a proposed structure, 10 runs (193 atoms): 724 to 1,729 s each on 16 vCPUs (AMD EPYC, Intel Xeon).", "a r²SCAN relaxation in VASP, with the guest's force constants (193 atoms): 3,619 s on 32 vCPUs (AMD EPYC).", "a r²SCAN search for a saddle in VASP, with the guest's force constants and a descent to its ends, 2 runs (193 atoms): 4,953 to 6,727 s each on 32 vCPUs (AMD EPYC, Intel Xeon).", "PBEsol single points in VASP, with and without spin, 2 runs (193 atoms): 2,827 to 3,224 s each on 16 vCPUs (AMD EPYC, Intel Xeon)."]}